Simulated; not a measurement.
{"material": "amorphous Si₉₄Y₆ oxynitride with 37% N", "family": "silicate, aluminate and oxynitride glasses", "design": {"Al": 0, "Mg": 0, "Sr": 0, "La": 0, "Y": 6, "Sc": 0, "Ta": 0, "Ti": 0, "nitrogen": 37}, "nominal_atomic_percent": {"Si": 35.31, "Y": 2.25, "O": 39.34, "N": 23.1}, "method": "One small cell of this glass, which a learned potential quenched from the melt. r²SCAN in the DFT code relaxed the atoms without spin, in a cell whose volume the potential had set, and HSE06 was run on the result. A gap lies between a cell's highest filled and lowest empty levels at Γ, so tail and defect states count. The formation energy is from the elements' crystals and O₂ and N₂ molecules, with no correction. The quench is many orders of magnitude faster than any real melt's, and the glass has no hydrogen or pores, so a deposited film may be denser or lighter. This composition may crystallise, unmix or lose nitrogen when it is really melted.", "check_against_measurements": "None of these values has been checked against measurements.", "atoms_in_the_cell": {"N": 18, "O": 30, "Si": 27, "Y": 2}, "shows_crystalline_order": false, "formation_energy_ev_per_atom": -2.138, "r2scan_gap_ev": 2.535, "hse06_gap_ev": 3.471, "relaxation": {"converged": true, "steps": 7, "energy_change_ev": -0.158, "largest_force_left_ev_per_angstrom": 0.045}, "structure_from_the_learned_potential": {"cubic_cell_side_angstrom": 9.947, "positions_angstrom": {"N": [[6.614, 5.856, 5.001], [6.996, 0.683, 4.488], [4.359, 8.864, 8.461], [5.4, 3.543, 6.536], [7.193, 4.259, 9.056], [0.03, 4.692, 7.933], [0.444, 4.011, 5.234], [2.007, 9.808, 3.308], [1.43, 1.095, 6.135], [7.829, 3.62, 6.415], [4.991, 0.819, 0.257], [2.023, 4.89, 1.269], [4.682, 0.179, 2.884], [9.697, 0.057, 4.262], [4.172, 1.39, 4.898], [1.639, 2.267, 3.628], [3.684, 1.544, 7.695], [6.461, 1.409, 7.931]], "O": [[1.42, 8.23, 5.784], [5.07, 7.03, 2.7], [2.815, 3.422, 5.951], [9.145, 6.12, 6.017], [9.017, 2.28, 3.168], [1.195, 1.89, 8.876], [4.033, 6.417, 5.209], [9.623, 5.712, 0.322], [8.958, 5.863, 3.438], [6.593, 8.754, 1.51], [3.539, 2.5, 2.051], [9.371, 3.156, 0.345], [2.081, 6.958, 9.115], [6.708, 3.359, 3.905], [5.697, 6.872, 7.26], [8.827, 0.714, 9.177], [2.594, 7.176, 3.253], [6.93, 1.447, 1.948], [1.847, 9.466, 8.447], [7.955, 8.075, 4.742], [7.07, 8.761, 8.577], [5.392, 8.629, 5.252], [3.862, 4.768, 3.169], [4.761, 4.404, 0.654], [0.397, 0.965, 1.397], [3.062, 8.708, 0.925], [0.934, 7.566, 1.475], [6.986, 5.807, 1.431], [8.441, 9.827, 6.675], [5.619, 6.819, 9.819]], "Si": [[6.134, 7.229, 1.529], [1.244, 9.637, 5.048], [6.162, 5.052, 0.212], [0.439, 1.108, 3.052], [3.481, 4.098, 1.701], [4.889, 0.737, 8.62], [6.711, 3.14, 7.658], [7.722, 0.25, 8.086], [2.864, 8.499, 9.256], [6.545, 4.139, 5.345], [8.211, 6.491, 4.685], [1.49, 2.691, 5.292], [9.066, 4.475, 9.307], [5.505, 7.025, 5.659], [2.139, 8.389, 2.256], [2.028, 1.017, 7.769], [7.403, 1.961, 3.394], [9.299, 4.438, 6.429], [5.325, 0.156, 4.462], [5.76, 0.33, 1.568], [1.25, 6.222, 0.542], [3.305, 1.331, 3.256], [4.094, 2.448, 6.263], [5.713, 7.896, 8.495], [9.926, 1.645, 9.922], [8.262, 9.639, 5.062], [3.895, 6.311, 3.568]], "Y": [[0.222, 4.246, 2.818], [1.434, 6.281, 6.688]]}}, "structure_relaxed_by_dft": {"cubic_cell_side_angstrom": 9.947, "positions_angstrom": {"N": [[6.64, 5.853, 5.006], [6.994, 0.685, 4.502], [4.367, 8.869, 8.491], [5.398, 3.524, 6.52], [7.211, 4.259, 9.047], [0.055, 4.63, 7.937], [0.438, 4.01, 5.231], [1.991, 9.81, 3.292], [1.425, 1.087, 6.145], [7.827, 3.617, 6.409], [4.938, 0.946, 0.269], [2.035, 4.887, 1.271], [4.682, 0.166, 2.891], [9.696, 0.028, 4.256], [4.176, 1.392, 4.9], [1.632, 2.245, 3.641], [3.672, 1.54, 7.694], [6.458, 1.4, 7.925]], "O": [[1.431, 8.226, 5.796], [5.087, 7.062, 2.677], [2.796, 3.408, 5.962], [9.141, 6.108, 6.058], [9.007, 2.259, 3.179], [1.172, 1.908, 8.859], [4.071, 6.417, 5.173], [9.627, 5.719, 0.309], [8.981, 5.874, 3.46], [6.547, 8.777, 1.409], [3.549, 2.508, 2.075], [9.367, 3.159, 0.341], [2.07, 6.958, 9.111], [6.699, 3.344, 3.899], [5.692, 6.854, 7.249], [8.811, 0.728, 9.175], [2.621, 7.192, 3.248], [6.919, 1.435, 1.945], [1.85, 9.484, 8.483], [7.975, 8.076, 4.774], [7.059, 8.754, 8.529], [5.402, 8.635, 5.28], [3.907, 4.779, 3.15], [4.764, 4.399, 0.627], [0.4, 0.973, 1.388], [3.058, 8.678, 0.93], [0.928, 7.556, 1.493], [6.971, 5.813, 1.433], [8.473, 9.853, 6.682], [5.627, 6.795, 9.794]], "Si": [[6.138, 7.246, 1.489], [1.238, 9.64, 5.047], [6.174, 5.041, 0.206], [0.432, 1.088, 3.049], [3.493, 4.09, 1.697], [4.879, 0.771, 8.64], [6.706, 3.122, 7.636], [7.723, 0.244, 8.081], [2.873, 8.506, 9.265], [6.546, 4.124, 5.332], [8.235, 6.493, 4.711], [1.481, 2.675, 5.296], [9.076, 4.476, 9.309], [5.524, 7.029, 5.647], [2.134, 8.386, 2.258], [2.022, 1.019, 7.781], [7.398, 1.947, 3.387], [9.303, 4.421, 6.438], [5.332, 0.157, 4.465], [5.71, 0.363, 1.55], [1.25, 6.214, 0.567], [3.31, 1.33, 3.271], [4.078, 2.44, 6.265], [5.702, 7.885, 8.481], [9.917, 1.648, 9.921], [8.258, 9.651, 5.075], [3.925, 6.326, 3.537]], "Y": [[0.215, 4.227, 2.855], [1.398, 6.325, 6.752]]}}, "run_times": ["a learned potential's quench at 7 K/ps in LAMMPS, 4 melts to a run, 4 runs (402 atoms): 3,526 to 3,896 s each on 4 vCPUs (AMD EPYC).", "a learned potential's quench of 6 small cells in LAMMPS (80 atoms): 209 s on 4 vCPUs (AMD EPYC).", "r²SCAN relaxation, 6 runs (77 to 80 atoms): 15 to 71 s each on 16 vCPUs (AMD EPYC, Intel Xeon).", "r²SCAN single point, 6 runs (77 to 80 atoms): 6 to 12 s each on 16 vCPUs (AMD EPYC, Intel Xeon).", "HSE06 single point, 6 runs (77 to 80 atoms): 12 to 46 s each on 16 vCPUs (AMD EPYC, Intel Xeon)."]}